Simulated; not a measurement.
{"formula": "Sc3ZrPt12", "space_group": "P4/mmm", "property": "Bader charges", "method": {"name": "r²SCAN, with Bader's analysis of the density", "program": "our DFT code", "known_error": "In our tests on over 100 crystals, our DFT code's and VASP's mean charges of an element differed by 0.01 e in the median, and by about 0.3 e at most, in perchlorates, where our DFT code's match a calculation with all the electrons."}, "notes": ["Sites are numbered by element in the order of the structure's list, and are given only where an element's atoms differ by 0.05 e or more.", "A Bader charge is not an oxidation state: in a salt it's usually smaller, and in an alloy it also counts how the atoms share the space.", "Our own script averages the atoms' charges, and gives any maximum of the density on a bond between two like atoms of a non-metal or metalloid to those atoms.", "Electrons between the atoms, as in an electride, count as an atom's unless the density has a maximum there.", "The values leave out spin–orbit coupling."], "structure": {"cell": {"a": 3.99, "c": 15.947}, "sites": [["Sc", "1a", 0, 0, 0], ["Sc", "2g", 0, 0, 0.2473], ["Zr", "1b", 0, 0, 0.5], ["Pt", "1c", 0.5, 0.5, 0], ["Pt", "1d", 0.5, 0.5, 0.5], ["Pt", "2h", 0.5, 0.5, 0.2493], ["Pt", "4i", 0, 0.5, 0.1243], ["Pt", "4i", 0, 0.5, 0.3742]], "relaxed_in": "r²SCAN", "starting_structure": "a guess, made by putting other elements into a known structure and scaling its cell"}, "values": {"mean_charges_e": {"Sc": 1.72, "Zr": 1.95, "Pt": -0.59}, "charges_of_unlike_sites_e": {"Pt1": -0.56, "Pt2": -0.64, "Pt3": -0.58, "Pt4": -0.58, "Pt5": -0.6}, "mean_basin_volumes_Å3": {"Sc": 9.1, "Zr": 11.3, "Pt": 17.9}}, "ground_state": {"method": "r²SCAN", "program": "our DFT code", "energy_above_hull_meV_per_atom": 0, "magnetic_order": "none"}, "run_times": {"this_property": ["Our DFT code, r²SCAN single point with Bader charges (16 atoms, 864 k-points): 37 s on 16 vCPUs (Intel Xeon)."]}}